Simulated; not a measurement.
{"subject": "Diffusion of Zr along the coincidence interface of Mo(110) with Ti-terminated TiN(111)", "series": ["Solutes and the host's own atoms diffusing along the coincidence interface of Mo(110) with Ti-terminated TiN(111), in which the moving element changes", "Diffusion of Zr along interfaces of Mo (bcc), in which the liner or cap changes"], "method": "Plane-wave PAW r²SCAN, at a cutoff of 510 eV, with no spin–orbit coupling, zero-point energy, tunnelling or entropy. The periodic cell has 175 sites and one defect, 7.7 Å from its images. Its size is fixed, as are the atoms at its second interface, 13.5 Å away through the Mo and 9.6 Å on the other side. The perfect crystal's cell has 128 sites, and meshes that are about as dense. A learned potential proposed the defect's forms and the hops between them, some of several atoms at once, from 4.5 Å into the Mo, where heights are negative, to 1.0 Å beyond the interface. The guest wasn't tried on the sites of the TiN or inside that, where it may lie lower. An optimiser of ours then relaxed on r²SCAN's forces the forms that might be lowest, and the forms and saddles of the lowest routes, aiming at 0.03 eV/Å, on 4 k-points and with a Gaussian smearing of 0.25 eV. Those runs had no spin. It passed by those of the host's hops that the potential, corrected by the case's DFT results, put about 0.3 eV or more under their route's top. Hops in which atoms pass from site to site in a ring round the cell were left out. Each relaxed hop was traced from end to end, in steps that move no atom by more than about 1 Å, so a short one may have no points but its ends and its top. No frequencies were calculated. Each energy is a single point on 24 k-points, with a search for lower electronic states, extrapolated from a smearing of 0.15 eV. There the program solves a few k-points and interpolates to the rest, and the search's trials take a coarser mesh. The other methods are such single points on r²SCAN's deciding structures, on 24 k-points, scaled to their own volume of Mo: PBEsol (480 eV, lengths × 0.9932) and RPBE (480 eV, lengths × 1.008). Lengths, charges and moments are r²SCAN's. A route is a chain of hops that carries Zr on without end, at least partly along the named direction, and its migration barrier is its highest point over that defect's lowest form. A guest and its vacancy or extra atom travel together, within about half the cell's width, so routes on which they part are left out. Each activation energy counts from the lowest state in its own cell, so where the interface binds the mover it can have a higher one than the crystal and still carry more. An activation energy adds the cost of forming that defect from the lowest state of Zr in the same cell, with the host's atoms taken from or given to the perfect crystal.", "known_errors": "In random cases without a gap, a second search, twice as hard and on another potential, changed the easiest direction's value by 0.03 eV on average (2% of the mean value), and by over 0.1 eV in 4 of 32, and the other direction's by 0.02 eV on average (1% of the mean value), and by over 0.1 eV in 3 of 32. In tests, mostly of metals' grain boundaries, a new search in a cell of about twice the area changed the easiest direction's value by 0.15 eV on average (8% of the mean value), and by over 0.1 eV in 7 of 12, and the other direction's by 0.13 eV on average (6% of the mean value), and by over 0.1 eV in 3 of 11. One ordered boundary or interface at 0 K isn't a real one, which is more disordered and has many routes.", "lab_check": "This sort missed its lab check, of activation energies along wires' interfaces. Differences between liners or caps were off by 0.39 eV, or 128% of their measured size. Real liners and caps are often amorphous, and ours are crystals.", "clean_interface": {"method": "r²SCAN", "surface_cells_of_wire_and_partner": [14, 13], "angle_between_their_shortest_lattice_vectors_deg": 0.8, "wire_strain_percent": 0, "partner_principal_strains_percent": [0.2, -2.7], "wire_thickness_A": 13.5, "partner_thickness_A": 9.7, "wire_atoms_in_a_full_layer": 14, "wire_atoms_added_at_the_interface": 0, "wires_outer_layers": [{"atoms": 14, "spacing_from_the_partners_first_layer_A": 2.35}], "pairs_across_the_interface": {"Mo-N": {"shortest_A": 3.59}, "Mo-Ti": {"shortest_A": 2.71, "within_3.77_A": {"pairs_per_nm2": 51.9, "mean_A": 3.07}}}, "work_of_separation_J_m2": 5.09, "work_of_parting_one_layer_within_the_wire_J_m2": 6.05, "found_by": "learned potentials' searches over translations and the number of the wire's atoms, with the lowest forms relaxed in r²SCAN. The orientation and termination were chosen, and the interface was kept sharp."}, "in_the_perfect_crystal": [{"defect": "Zr on a site", "searched": {"PET-MAD": {"starts": 5, "forms": 1}, "r²SCAN": {"forms": 1}}, "forms": [{"form": "A", "Zr": {"neighbours_A": {"Mo": [2.78, 2.78, 2.78, 2.78, 2.78, 2.78, 2.78, 2.78, 3.17, 3.17, 3.17, 3.17, 3.17, 3.17]}, "next_atom_beyond_those_A": 4.46, "Voronoi_volume_A3": 16.4, "from_the_nearest_Mo_site_A": 0.0, "Bader_charge_e": 1.2}, "over_the_lowest_form_eV": {"r²SCAN": 0.0}}], "lowest_form_over_the_lowest_state_of_Zr_here_eV": {"r²SCAN": 0.0, "PBEsol": 0.0, "RPBE": 0.0}}, {"defect": "Zr in place of Mo, with one Mo vacancy", "searched": {"PET-MAD": {"starts": 25, "forms": 6, "paths": 12}, "r²SCAN": {"forms": 2, "paths": 2}}, "forms": [{"form": "A", "Zr": {"neighbours_A": {"Mo": [2.75, 2.75, 2.75, 2.84, 2.84, 2.84, 2.96, 3.08, 3.08, 3.08, 3.27, 3.27, 3.27]}, "next_atom_beyond_those_A": 4.24, "Voronoi_volume_A3": 18.7, "from_the_nearest_Mo_site_A": 0.23, "Bader_charge_e": 1.25}, "emptiest_Mo_site_before_it_was_emptied": {"neighbours_A": {"Mo": [2.73, 2.73, 2.73, 2.73, 2.73, 2.73, 2.73, 2.73, 3.15, 3.15, 3.15, 3.15, 3.15, 3.15]}, "next_atom_beyond_those_A": 4.46, "Voronoi_volume_A3": 15.6}, "nearest_atom_to_that_site_now_A": 2.5, "Zr_to_that_A": 2.5, "over_the_lowest_form_eV": {"r²SCAN": 0.0}}, {"form": "B", "Zr": {"neighbours_A": {"Mo": [2.78, 2.78, 2.78, 2.78, 2.78, 2.78, 2.79, 2.79, 3.16, 3.16, 3.16, 3.16, 3.18, 3.18]}, "next_atom_beyond_those_A": 4.45, "Voronoi_volume_A3": 16.4, "from_the_nearest_Mo_site_A": 0.02, "Bader_charge_e": 1.2}, "emptiest_Mo_site_before_it_was_emptied": {"neighbours_A": {"Mo": [2.73, 2.73, 2.73, 2.73, 2.73, 2.73, 2.73, 2.73, 3.15, 3.15, 3.15, 3.15, 3.15, 3.15]}, "next_atom_beyond_those_A": 4.46, "Voronoi_volume_A3": 15.6}, "nearest_atom_to_that_site_now_A": 2.68, "Zr_to_that_A": 4.44, "over_the_lowest_form_eV": {"r²SCAN": 0.21}}], "lowest_form_over_the_lowest_state_of_Zr_here_eV": {"r²SCAN": 2.87, "PBEsol": 2.82, "RPBE": 2.6}, "main_hops": [{"hop": 1, "between_forms": ["A", "A"], "atoms_that_move_A": [["Zr", 2.28]], "Zr_at_the_top": {"neighbours_A": {"Mo": [2.74, 2.74, 2.74, 2.74, 2.74, 2.74]}, "next_atom_beyond_those_A": 3.4, "Voronoi_volume_A3": 20.4, "Bader_charge_e": 1.22}, "top_over_its_two_ends_eV": {"r²SCAN": [0.74, 0.74]}, "top_over_the_lowest_form_eV": {"r²SCAN": 0.74}}, {"hop": 2, "between_forms": ["A", "B"], "atoms_that_move_A": [["Mo", 2.65]], "Mo_at_the_top": {"neighbours_A": {"Mo": [2.64, 2.67, 2.67, 2.72, 2.72, 2.75, 3.17, 3.17], "Zr": [3.13]}, "next_atom_beyond_those_A": 3.62, "Voronoi_volume_A3": 19.3, "Bader_charge_e": 0.05}, "top_over_its_two_ends_eV": {"r²SCAN": [1.47, 1.26]}, "top_over_the_lowest_form_eV": {"r²SCAN": 1.47}}], "lowest_route_in_any_direction": {"hops_in_a_repeat": 7, "repeat_A": 2.74, "highest_hop": 2, "migration_barrier_eV": {"r²SCAN": 1.47, "PBEsol": 1.35, "RPBE": 1.3}}}, {"defect": "Zr as an interstitial, or on a site beside an interstitial Mo atom", "not_calculated": "The learned potential put this defect's forms, and any routes that it found, over 1 eV above another's."}], "at_the_interface": [{"defect": "Zr on a site", "searched": {"PET-MAD": {"starts": 44, "forms": 28}, "r²SCAN": {"forms": 20}}, "forms": [{"form": "A", "Zr": {"height_A": -1.16, "neighbours_A": {"Mo": [2.79, 2.79, 2.8, 2.81, 2.82, 2.83, 3.16, 3.19, 3.2, 3.23], "Ti": [2.83, 2.89, 3.44, 3.45], "N": [3.63]}, "next_atom_beyond_those_A": 4.15, "Voronoi_volume_A3": 17.5, "from_the_nearest_Mo_site_A": 0.02, "Bader_charge_e": 0.96}, "over_the_lowest_form_eV": {"r²SCAN": 0.0}}, {"form": "B", "Zr": {"height_A": -1.17, "neighbours_A": {"Mo": [2.76, 2.78, 2.79, 2.8, 2.81, 2.83, 3.15, 3.19, 3.21, 3.24], "Ti": [2.79, 2.96, 3.3]}, "next_atom_beyond_those_A": 3.6, "Voronoi_volume_A3": 17.4, "from_the_nearest_Mo_site_A": 0.04, "Bader_charge_e": 0.96}, "over_the_lowest_form_eV": {"r²SCAN": 0.02}}, {"form": "C", "Zr": {"height_A": -1.17, "neighbours_A": {"Mo": [2.75, 2.78, 2.79, 2.79, 2.8, 2.83, 3.15, 3.18, 3.22, 3.23], "Ti": [2.78, 3.04, 3.17]}, "next_atom_beyond_those_A": 3.58, "Voronoi_volume_A3": 17.2, "from_the_nearest_Mo_site_A": 0.06, "Bader_charge_e": 0.97}, "over_the_lowest_form_eV": {"r²SCAN": 0.05}}], "lowest_form_over_the_lowest_state_of_Zr_here_eV": {"r²SCAN": 0.0, "PBEsol": 0.0, "RPBE": 0.0}}, {"defect": "Zr in place of Mo, with one Mo vacancy", "searched": {"PET-MAD": {"starts": 312, "forms": 343, "paths": 1086}, "r²SCAN": {"forms": 48, "paths": 20, "further_tops_looked_at": 27}}, "forms": [{"form": "A", "Zr": {"height_A": -1.19, "neighbours_A": {"Mo": [2.73, 2.73, 2.89, 2.91, 2.99, 3.06, 3.12, 3.33], "Ti": [2.82, 2.92, 3.41]}, "next_atom_beyond_those_A": 3.46, "Voronoi_volume_A3": 19.9, "from_the_nearest_Mo_site_A": 0.33, "Bader_charge_e": 0.87}, "emptiest_Mo_site_before_it_was_emptied": {"height_A": -1.21, "neighbours_A": {"Mo": [2.68, 2.68, 2.69, 2.71, 2.74, 2.75, 3.12, 3.14, 3.19, 3.22], "Ti": [2.73, 3.05, 3.12]}, "next_atom_beyond_those_A": 3.61, "Voronoi_volume_A3": 16.2}, "nearest_atom_to_that_site_now_A": 2.36, "Zr_to_that_A": 2.36, "over_the_lowest_form_eV": {"r²SCAN": 0.0}}, {"form": "B", "Zr": {"height_A": -1.19, "neighbours_A": {"Mo": [2.72, 2.72, 2.9, 2.91, 2.98, 3.07, 3.11, 3.35], "Ti": [2.8, 2.95, 3.39]}, "next_atom_beyond_those_A": 3.46, "Voronoi_volume_A3": 19.9, "from_the_nearest_Mo_site_A": 0.44, "Bader_charge_e": 0.89}, "emptiest_Mo_site_before_it_was_emptied": {"height_A": -1.2, "neighbours_A": {"Mo": [2.66, 2.69, 2.71, 2.71, 2.73, 2.75, 3.13, 3.14, 3.15, 3.22], "Ti": [2.72, 3.0, 3.15]}, "next_atom_beyond_those_A": 3.6, "Voronoi_volume_A3": 16.1}, "nearest_atom_to_that_site_now_A": 2.25, "Zr_to_that_A": 2.25, "over_the_lowest_form_eV": {"r²SCAN": 0.02}}, {"form": "C", "Zr": {"height_A": -1.19, "neighbours_A": {"Mo": [2.78, 2.79, 2.81, 2.86, 2.98, 3.04, 3.16, 3.28, 3.29], "Ti": [2.82, 2.91, 3.46, 3.47]}, "next_atom_beyond_those_A": 3.65, "Voronoi_volume_A3": 19.5, "from_the_nearest_Mo_site_A": 0.21, "Bader_charge_e": 0.94}, "emptiest_Mo_site_before_it_was_emptied": {"height_A": -1.2, "neighbours_A": {"Mo": [2.66, 2.69, 2.71, 2.71, 2.73, 2.75, 3.13, 3.14, 3.15, 3.22], "Ti": [2.72, 3.0, 3.15]}, "next_atom_beyond_those_A": 3.6, "Voronoi_volume_A3": 16.1}, "nearest_atom_to_that_site_now_A": 2.54, "Zr_to_that_A": 2.54, "over_the_lowest_form_eV": {"r²SCAN": 0.04}}, {"form": "D", "Zr": {"height_A": -3.39, "neighbours_A": {"Mo": [2.7, 2.74, 2.77, 2.81, 2.84, 2.85, 2.94, 3.02, 3.09, 3.11, 3.24, 3.24, 3.26]}, "next_atom_beyond_those_A": 4.25, "Voronoi_volume_A3": 18.4, "from_the_nearest_Mo_site_A": 0.2, "Bader_charge_e": 1.22}, "emptiest_Mo_site_before_it_was_emptied": {"height_A": -3.43, "neighbours_A": {"Mo": [2.71, 2.71, 2.72, 2.72, 2.72, 2.73, 2.74, 2.77, 3.13, 3.13, 3.13, 3.14, 3.16, 3.16]}, "next_atom_beyond_those_A": 4.44, "Voronoi_volume_A3": 15.6}, "nearest_atom_to_that_site_now_A": 2.54, "Zr_to_that_A": 2.54, "over_the_lowest_form_eV": {"r²SCAN": 0.46}}, {"form": "E", "Zr": {"height_A": -3.36, "neighbours_A": {"Mo": [2.76, 2.77, 2.78, 2.79, 2.79, 2.8, 2.81, 2.83, 3.13, 3.16, 3.19, 3.2, 3.2]}, "next_atom_beyond_those_A": 4.37, "Voronoi_volume_A3": 17.0, "from_the_nearest_Mo_site_A": 0.09, "Bader_charge_e": 1.08}, "emptiest_Mo_site_before_it_was_emptied": {"height_A": -1.2, "neighbours_A": {"Mo": [2.66, 2.69, 2.71, 2.71, 2.73, 2.75, 3.13, 3.14, 3.15, 3.22], "Ti": [2.72, 3.0, 3.15]}, "next_atom_beyond_those_A": 3.6, "Voronoi_volume_A3": 16.1}, "nearest_atom_to_that_site_now_A": 2.65, "Zr_to_that_A": 3.04, "over_the_lowest_form_eV": {"r²SCAN": 0.62}}, {"form": "F", "Zr": {"height_A": -3.43, "neighbours_A": {"Mo": [2.74, 2.74, 2.75, 2.8, 2.82, 2.88, 2.94, 3.06, 3.09, 3.11, 3.23, 3.24, 3.26]}, "next_atom_beyond_those_A": 4.25, "Voronoi_volume_A3": 18.5, "from_the_nearest_Mo_site_A": 0.21, "Bader_charge_e": 1.2}, "emptiest_Mo_site_before_it_was_emptied": {"height_A": -3.39, "neighbours_A": {"Mo": [2.66, 2.72, 2.72, 2.73, 2.73, 2.73, 2.74, 2.76, 3.12, 3.14, 3.14, 3.14, 3.15, 3.15]}, "next_atom_beyond_those_A": 4.38, "Voronoi_volume_A3": 15.5}, "nearest_atom_to_that_site_now_A": 2.54, "Zr_to_that_A": 2.54, "over_the_lowest_form_eV": {"r²SCAN": 0.66}}], "lowest_form_over_the_lowest_state_of_Zr_here_eV": {"r²SCAN": 2.4, "PBEsol": 2.41, "RPBE": 2.18}, "main_hops": [{"hop": 1, "between_forms": ["F", "D"], "atoms_that_move_A": [["Zr", 2.34]], "Zr_at_the_top": {"height_A": -3.4, "neighbours_A": {"Mo": [2.68, 2.71, 2.72, 2.72, 2.73, 2.74]}, "next_atom_beyond_those_A": 3.34, "Voronoi_volume_A3": 20.1, "Bader_charge_e": 1.17}, "top_over_its_two_ends_eV": {"r²SCAN": [0.72, 0.92]}, "top_over_the_lowest_form_eV": {"r²SCAN": 1.38}}, {"hop": 2, "between_forms": ["one that isn't listed", "one that isn't listed"], "atoms_that_move_A": [["Mo", 2.81]], "Mo_at_the_top": {"height_A": -2.56, "neighbours_A": {"Mo": [2.53, 2.61, 2.68, 2.78, 2.93, 3.02, 3.19], "Zr": [2.72]}, "next_atom_beyond_those_A": 3.29, "Voronoi_volume_A3": 19.4, "Bader_charge_e": -0.03}, "top_over_the_lowest_form_eV": {"r²SCAN": 1.84}}, {"hop": 3, "between_forms": ["E", "one that isn't listed"], "atoms_that_move_A": [["Mo", 2.79]], "Mo_at_the_top": {"height_A": -2.62, "neighbours_A": {"Mo": [2.58, 2.61, 2.73, 2.75, 2.93, 3.0, 3.16, 3.24], "Zr": [2.7]}, "next_atom_beyond_those_A": 3.54, "Voronoi_volume_A3": 19.1, "Bader_charge_e": -0.05}, "top_over_the_lowest_form_eV": {"r²SCAN": 1.86}}, {"hop": 4, "between_forms": ["F", "E"], "atoms_that_move_A": [["Mo", 2.74]], "Mo_at_the_top": {"height_A": -2.54, "neighbours_A": {"Mo": [2.59, 2.62, 2.67, 2.74, 2.89, 3.04, 3.2], "Zr": [2.71]}, "next_atom_beyond_those_A": 3.28, "Voronoi_volume_A3": 19.4, "Bader_charge_e": -0.03}, "top_over_its_two_ends_eV": {"r²SCAN": [1.21, 1.25]}, "top_over_the_lowest_form_eV": {"r²SCAN": 1.87}}, {"hop": 5, "between_forms": ["D", "one that isn't listed"], "atoms_that_move_A": [["Mo", 2.76]], "Mo_at_the_top": {"height_A": -2.6, "neighbours_A": {"Mo": [2.53, 2.59, 2.73, 2.77, 2.93, 2.99, 3.2], "Zr": [2.73]}, "next_atom_beyond_those_A": 3.26, "Voronoi_volume_A3": 19.0, "Bader_charge_e": -0.05}, "top_over_the_lowest_form_eV": {"r²SCAN": 1.88}}], "lowest_route_along_[-111]": {"hops_in_a_repeat": 22, "repeat_A": {"[-111]": 7.28, "[1-12]": 2.57}, "highest_hop": 5, "migration_barrier_eV": {"r²SCAN": 1.88, "PBEsol": 1.78, "RPBE": 1.7}}, "lowest_route_along_[1-12]": {"hops_in_a_repeat": 22, "repeat_A": {"[-111]": 7.28, "[1-12]": 2.57}, "highest_hop": 5, "migration_barrier_eV": {"r²SCAN": 1.88, "PBEsol": 1.78, "RPBE": 1.7}}}, {"defect": "Zr as an interstitial, or on a site beside an interstitial Mo atom", "not_calculated": "The learned potential put this defect's forms, and any routes that it found, over 1 eV above another's."}], "result": {"in the perfect crystal": {"carried_in_r²SCAN_by": "Zr in place of Mo, with one Mo vacancy", "activation_energy_eV": {"r²SCAN": 4.34, "PBEsol": 4.18, "RPBE": 3.9}}, "along [-111]": {"carried_in_r²SCAN_by": "Zr in place of Mo, with one Mo vacancy", "activation_energy_eV": {"r²SCAN": 4.28, "PBEsol": 4.19, "RPBE": 3.88}}, "along [1-12]": {"carried_in_r²SCAN_by": "Zr in place of Mo, with one Mo vacancy", "activation_energy_eV": {"r²SCAN": 4.28, "PBEsol": 4.19, "RPBE": 3.88}}, "segregation_energy_eV_negative_if_bound": {"r²SCAN": 0.12, "PBEsol": 0.12, "RPBE": 0.13}, "easiest_top_over_the_lowest_state_in_the_perfect_crystal_eV": {"r²SCAN": 4.4, "PBEsol": 4.3, "RPBE": 4.01}, "easiest_direction_less_the_perfect_crystal_eV": {"r²SCAN": -0.06, "PBEsol": 0.01, "RPBE": -0.02}, "agreement": "In r²SCAN the activation energy is lower along the interface. In PBEsol and RPBE the difference is within 0.05 eV of zero. They span 0.07 eV, or 117% of the largest.", "with_the_segregation_energy_counted": {"about": "That difference plus the segregation energy is the change in the activation energy of the flux of Zr, while it's dilute and in equilibrium with the perfect crystal. A strongly bound one soon fills its sites, and then gains less.", "easiest_direction_less_the_perfect_crystal_eV": {"r²SCAN": 0.06, "PBEsol": 0.13, "RPBE": 0.11}, "agreement": "The methods agree on the sign. In r²SCAN, PBEsol and RPBE that flux has a higher activation energy along the interface. They span 0.07 eV, or 54% of the largest."}, "log10_rates": {"about": "The common logarithm of (kT/h) exp(−E/kT), per second, with that activation energy as E. The prefactor is assumed, and entropies and correlation are left out, so it may be off by a few powers of ten.", "at_100_C": {"easiest direction": {"r²SCAN": -44.9, "PBEsol": -43.7, "RPBE": -39.5, "spread": 5.4}, "perfect crystal": {"r²SCAN": -45.7, "PBEsol": -43.6, "RPBE": -39.8, "spread": 5.9}}, "at_400_C": {"easiest direction": {"r²SCAN": -18.9, "PBEsol": -18.2, "RPBE": -15.9, "spread": 3.0}, "perfect crystal": {"r²SCAN": -19.3, "PBEsol": -18.1, "RPBE": -16.1, "spread": 3.2}}}}, "structures": {"of": "Zr in place of Mo, with one Mo vacancy, at the interface, relaxed in r²SCAN", "cell_A": [[7.2762, 2.5725, 0.0], [-1.819, 12.8626, 0.0], [1.4082, 1.3979, 23.1221]], "interface_at_z_A": 11.56, "symbols": "N N N N N N N N N N N N N Ti Ti Ti Ti Ti Ti Ti Ti Ti Ti Ti Ti Ti Mo Mo Mo Mo Mo Mo Mo Mo Mo Mo Mo Mo Mo Mo Ti Ti Ti Ti Ti Ti Ti Ti Ti Ti Ti Ti Ti N N N N N N N N N N N N N Ti Ti Ti Ti Ti Ti Ti Ti Ti Ti Ti Ti Ti N N N N N N N N N N N N N Ti Ti Ti Ti Ti Ti Ti Ti Ti Ti Ti Ti Ti Mo Mo Mo Mo Mo Mo Mo Mo Mo Mo Mo Mo Mo Mo Mo Mo Mo Mo Mo Mo Mo Mo Mo Mo Mo Mo Mo Mo Mo Mo Mo Mo Mo Mo Mo Mo Mo Mo Mo Mo Mo Mo Mo Mo Mo Mo Mo Mo Mo Mo Mo Mo Mo Mo Mo Mo Mo Mo Mo Mo Mo Mo Mo Mo Mo Mo Mo Mo Zr", "lowest_form_A": [[0.02, 13.75, 18.85], [1.5, 11.16, 18.86], [6.19, 3.46, 18.85], [5.85, 13.73, 18.86], [7.36, 11.15, 18.87], [1.68, 6.02, 18.86], [2.94, 13.74, 18.85], [4.42, 11.15, 18.86], [5.99, 8.58, 18.86], [7.6, 6.03, 18.85], [3.03, 8.58, 18.87], [4.64, 6.02, 18.85], [3.26, 3.46, 18.85], [1.85, 2.61, 20.04], [1.47, 12.88, 20.05], [6.18, 5.19, 20.03], [5.85, 15.46, 20.05], [-0.0, 10.3, 20.05], [1.55, 7.74, 20.03], [4.77, 2.6, 20.05], [4.37, 12.88, 20.05], [5.86, 10.31, 20.04], [7.5, 7.76, 20.02], [2.92, 10.3, 20.05], [4.52, 7.74, 20.02], [3.21, 5.19, 20.02], [-0.44, 14.19, 22.39], [3.23, 3.9, 22.43], [2.43, 6.52, 22.39], [1.53, 9.12, 22.4], [0.56, 11.66, 22.37], [5.93, 3.9, 22.41], [5.13, 6.5, 22.4], [4.26, 9.12, 22.4], [3.32, 11.68, 22.38], [2.31, 14.2, 22.38], [7.82, 6.48, 22.42], [6.98, 9.1, 22.39], [6.07, 11.69, 22.39], [5.07, 14.22, 22.37], [4.38, 12.93, 12.81], [6.0, 10.3, 12.78], [1.4, 12.9, 12.72], [3.0, 10.3, 12.68], [4.66, 7.75, 12.75], [6.18, 5.18, 12.73], [0.04, 10.31, 12.75], [1.69, 7.74, 12.75], [3.27, 5.18, 12.73], [4.7, 2.6, 12.73], [0.34, 5.17, 12.73], [1.81, 2.6, 12.73], [5.8, 15.48, 12.74], [2.94, 12.03, 13.88], [4.51, 9.48, 13.91], [0.01, 12.03, 13.94], [1.58, 9.47, 13.91], [3.17, 6.91, 13.91], [4.69, 4.32, 13.93], [5.89, 12.03, 13.94], [0.22, 6.9, 13.92], [1.77, 4.33, 13.92], [3.25, 1.74, 13.93], [6.11, 6.9, 13.92], [7.61, 4.32, 13.93], [4.36, 14.62, 13.95], [2.9, 13.74, 15.13], [4.45, 11.18, 15.12], [-0.02, 13.75, 15.13], [1.52, 11.18, 15.11], [3.08, 8.61, 15.13], [4.63, 6.04, 15.13], [5.85, 13.74, 15.14], [0.13, 8.61, 15.14], [1.69, 6.05, 15.13], [3.22, 3.47, 15.13], [6.03, 8.62, 15.14], [7.57, 6.04, 15.13], [6.15, 3.46, 15.13], [1.48, 12.88, 16.39], [3.0, 10.32, 16.39], [5.83, 15.46, 16.4], [0.07, 10.31, 16.4], [1.63, 7.74, 16.39], [3.2, 5.17, 16.38], [4.4, 12.89, 16.4], [5.95, 10.32, 16.39], [7.53, 7.74, 16.38], [1.79, 2.6, 16.39], [4.58, 7.74, 16.39], [6.13, 5.18, 16.39], [4.72, 2.6, 16.39], [1.47, 14.6, 17.66], [2.97, 12.02, 17.65], [7.63, 4.32, 17.66], [0.05, 12.02, 17.65], [1.56, 9.44, 17.64], [3.12, 6.88, 17.64], [4.4, 14.6, 17.66], [5.9, 12.01, 17.65], [7.45, 9.44, 17.64], [1.75, 4.31, 17.65], [4.5, 9.44, 17.64], [6.07, 6.88, 17.64], [4.69, 4.32, 17.66], [4.6, 14.11, 1.47], [0.96, 1.24, 1.49], [0.06, 3.82, 1.52], [6.45, 8.96, 1.49], [5.52, 11.55, 1.47], [1.87, 14.1, 1.48], [2.78, 3.82, 1.52], [1.9, 6.39, 1.51], [0.98, 8.97, 1.47], [0.06, 11.54, 1.47], [5.5, 3.82, 1.5], [4.62, 6.39, 1.52], [3.72, 8.97, 1.48], [2.79, 11.54, 1.46], [3.7, 12.82, 3.7], [5.52, 15.39, 3.71], [6.43, 5.1, 3.73], [5.52, 7.68, 3.72], [4.61, 10.25, 3.7], [0.97, 12.82, 3.7], [1.88, 2.53, 3.72], [0.97, 5.1, 3.72], [0.07, 7.67, 3.7], [-0.85, 10.25, 3.7], [4.61, 2.53, 3.72], [3.7, 5.1, 3.73], [2.78, 7.67, 3.71], [1.88, 10.25, 3.71], [2.78, 11.54, 5.93], [4.61, 14.11, 5.94], [5.52, 3.81, 5.96], [4.61, 6.38, 5.95], [3.71, 8.96, 5.94], [0.07, 11.52, 5.96], [0.98, 1.23, 5.97], [0.06, 3.81, 5.96], [6.45, 8.96, 5.94], [5.53, 11.54, 5.91], [1.88, 14.1, 5.94], [2.79, 3.81, 5.96], [1.88, 6.39, 5.96], [0.98, 8.96, 5.94], [1.91, 10.24, 8.19], [3.74, 12.85, 8.11], [4.63, 2.52, 8.19], [3.69, 5.08, 8.19], [2.76, 7.65, 8.15], [-0.82, 10.27, 8.13], [5.56, 15.41, 8.18], [6.44, 5.09, 8.2], [5.5, 7.65, 8.17], [4.57, 10.21, 8.07], [1.04, 12.8, 8.2], [1.9, 2.52, 8.2], [0.96, 5.08, 8.18], [0.03, 7.67, 8.16], [0.96, 8.96, 10.37], [2.01, 14.08, 10.38], [2.79, 3.79, 10.41], [1.79, 6.33, 10.38], [4.7, 14.23, 10.39], [5.56, 3.81, 10.41], [4.53, 6.34, 10.39], [3.61, 8.85, 10.39], [0.19, 11.56, 10.37], [1.07, 1.25, 10.41], [7.29, 6.36, 10.4], [6.37, 8.88, 10.37], [5.18, 11.54, 10.37]], "top_of_the_easiest_route_A": [[0.02, 13.75, 18.85], [1.5, 11.16, 18.86], [6.19, 3.46, 18.85], [5.85, 13.73, 18.86], [7.36, 11.15, 18.87], [1.68, 6.02, 18.86], [2.94, 13.74, 18.85], [4.42, 11.15, 18.86], [5.99, 8.58, 18.86], [7.6, 6.03, 18.85], [3.03, 8.58, 18.87], [4.64, 6.02, 18.85], [3.26, 3.46, 18.85], [1.85, 2.61, 20.04], [1.47, 12.88, 20.05], [6.18, 5.19, 20.03], [5.85, 15.46, 20.05], [-0.0, 10.3, 20.05], [1.55, 7.74, 20.03], [4.77, 2.6, 20.05], [4.37, 12.88, 20.05], [5.86, 10.31, 20.04], [7.5, 7.76, 20.02], [2.92, 10.3, 20.05], [4.52, 7.74, 20.02], [3.21, 5.19, 20.02], [-0.44, 14.19, 22.39], [3.23, 3.9, 22.43], [2.43, 6.52, 22.39], [1.53, 9.12, 22.4], [0.56, 11.66, 22.37], [5.93, 3.9, 22.41], [5.13, 6.5, 22.4], [4.26, 9.12, 22.4], [3.32, 11.68, 22.38], [2.31, 14.2, 22.38], [7.82, 6.48, 22.42], [6.98, 9.1, 22.39], [6.07, 11.69, 22.39], [5.07, 14.22, 22.37], [4.39, 12.89, 12.77], [5.99, 10.31, 12.75], [1.4, 12.89, 12.73], [2.99, 10.32, 12.62], [4.66, 7.74, 12.74], [6.18, 5.17, 12.74], [0.03, 10.28, 12.77], [1.69, 7.74, 12.77], [3.26, 5.17, 12.73], [4.7, 2.58, 12.71], [0.33, 5.18, 12.74], [1.8, 2.59, 12.73], [5.78, 15.46, 12.74], [2.94, 12.03, 13.86], [4.51, 9.48, 13.89], [0.0, 12.02, 13.94], [1.59, 9.47, 13.9], [3.17, 6.9, 13.91], [4.69, 4.32, 13.93], [5.89, 12.02, 13.94], [0.22, 6.9, 13.92], [1.77, 4.32, 13.92], [3.25, 1.73, 13.93], [6.11, 6.9, 13.92], [7.61, 4.31, 13.94], [4.36, 14.6, 13.94], [2.91, 13.74, 15.12], [4.44, 11.17, 15.11], [-0.02, 13.74, 15.13], [1.52, 11.17, 15.11], [3.08, 8.62, 15.12], [4.63, 6.04, 15.14], [5.85, 13.74, 15.15], [0.13, 8.6, 15.14], [1.7, 6.04, 15.14], [3.22, 3.46, 15.13], [6.03, 8.61, 15.13], [7.57, 6.04, 15.13], [6.14, 3.45, 15.13], [1.48, 12.88, 16.39], [3.0, 10.31, 16.39], [5.82, 15.46, 16.4], [0.07, 10.31, 16.39], [1.63, 7.74, 16.39], [3.2, 5.17, 16.38], [4.4, 12.88, 16.39], [5.95, 10.31, 16.39], [7.52, 7.74, 16.38], [1.79, 2.6, 16.39], [4.58, 7.74, 16.38], [6.13, 5.17, 16.38], [4.72, 2.59, 16.39], [1.47, 14.6, 17.66], [2.97, 12.02, 17.65], [7.63, 4.31, 17.66], [0.05, 12.02, 17.65], [1.56, 9.44, 17.64], [3.12, 6.88, 17.64], [4.39, 14.6, 17.66], [5.9, 12.01, 17.65], [7.45, 9.44, 17.65], [1.75, 4.31, 17.65], [4.5, 9.44, 17.64], [6.07, 6.88, 17.64], [4.69, 4.32, 17.65], [4.6, 14.11, 1.48], [0.96, 1.25, 1.5], [0.06, 3.83, 1.52], [6.45, 8.97, 1.49], [5.52, 11.55, 1.47], [1.87, 14.11, 1.49], [2.78, 3.82, 1.52], [1.9, 6.4, 1.51], [0.98, 8.98, 1.48], [0.06, 11.54, 1.47], [5.5, 3.82, 1.5], [4.62, 6.4, 1.52], [3.72, 8.97, 1.48], [2.79, 11.54, 1.47], [3.71, 12.82, 3.7], [5.52, 15.4, 3.72], [6.44, 5.11, 3.72], [5.52, 7.7, 3.74], [4.63, 10.26, 3.71], [0.98, 12.83, 3.7], [1.88, 2.54, 3.72], [0.98, 5.12, 3.73], [0.08, 7.69, 3.72], [-0.83, 10.26, 3.71], [4.61, 2.54, 3.73], [3.71, 5.12, 3.73], [2.8, 7.69, 3.73], [1.9, 10.26, 3.71], [2.83, 11.53, 5.92], [4.63, 14.12, 5.94], [5.53, 3.84, 5.96], [4.62, 6.4, 5.96], [3.69, 8.99, 5.98], [0.07, 11.51, 5.92], [0.98, 1.26, 5.95], [0.06, 3.83, 5.96], [6.46, 8.96, 5.94], [5.56, 11.54, 5.91], [1.92, 14.14, 5.91], [2.8, 3.83, 5.97], [1.89, 6.41, 5.97], [1.0, 8.99, 5.97], [3.82, 12.83, 8.13], [4.66, 2.53, 8.21], [3.7, 5.11, 8.2], [2.76, 7.66, 8.18], [-0.83, 10.24, 8.17], [5.52, 15.42, 8.19], [6.44, 5.1, 8.2], [5.51, 7.67, 8.19], [4.68, 10.24, 8.1], [1.89, 2.57, 8.2], [0.97, 5.09, 8.2], [0.05, 7.71, 8.17], [0.71, 8.82, 10.46], [2.26, 10.5, 8.96], [2.04, 14.08, 10.42], [2.78, 3.78, 10.41], [1.79, 6.33, 10.4], [5.22, 11.48, 10.39], [4.71, 14.13, 10.41], [5.55, 3.82, 10.43], [4.54, 6.31, 10.4], [3.57, 8.86, 10.39], [0.11, 11.46, 10.41], [1.06, 1.24, 10.42], [7.29, 6.36, 10.41], [6.33, 8.88, 10.39], [1.04, 12.81, 8.16]]}, "run_times": ["search for forms and paths on the learned potential PET-MAD, 21 runs (127 to 175 atoms): 2 to 2,802 s each on 8 vCPUs (AMD EPYC, Intel Xeon).", "search for forms and paths on the learned potential PET-MAD, 2 runs (174 to 176 atoms): 3,656 to 8,568 s each on 16 vCPUs (AMD EPYC, Intel Xeon).", "force constants on the learned potential PET-MAD, from which DFT's optimiser starts, 21 runs (174 to 175 atoms): 60 to 310 s each on 8 vCPUs (AMD EPYC, Intel Xeon).", "r²SCAN relaxations of forms, paths and saddles in the DFT code, 23 runs (174 to 175 atoms): 33 to 383 s each on one H100.", "r²SCAN single point, with a search for lower electronic states, in the DFT code, 19 runs (127 to 175 atoms): 36 to 73 s each on one H100.", "PBEsol stresses of the perfect crystal, for its lattice, in the DFT code (1 atoms): 5 s on 16 vCPUs (AMD EPYC).", "PBEsol single point, with a search for lower electronic states, in the DFT code, 9 runs (127 to 175 atoms): 28 to 40 s each on one H100.", "RPBE stresses of the perfect crystal, for its lattice, in the DFT code (1 atoms): 4 s on 16 vCPUs (AMD EPYC).", "RPBE single point, with a search for lower electronic states, in the DFT code, 9 runs (127 to 175 atoms): 19 to 39 s each on one H100.", "r²SCAN single point, with a search for lower electronic states, in the DFT code (175 atoms): 56 s on one H200.", "PBEsol single point, with a search for lower electronic states, in the DFT code (175 atoms): 27 s on one H200.", "RPBE single point, with a search for lower electronic states, in the DFT code (175 atoms): 27 s on one H200.", "r²SCAN relaxations of forms, paths and saddles in the DFT code, 5 runs (127 to 128 atoms): 522 to 2,271 s each on 8 vCPUs (AMD EPYC 9755).", "r²SCAN single point, with a search for lower electronic states, in the DFT code (128 atoms): 387 s on 16 vCPUs (AMD EPYC).", "PBEsol single point, with a search for lower electronic states, in the DFT code (128 atoms): 217 s on 16 vCPUs (AMD EPYC).", "RPBE single point, with a search for lower electronic states, in the DFT code (128 atoms): 160 s on 16 vCPUs (AMD EPYC)."]}